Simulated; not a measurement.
{"material": "P4/mmm Sr₂Nb₅O₉(001) on Fm-3m Xe(100)", "family": "metals on semiconductors and insulators", "design": {"substrate": "Xe", "film": "Sr2Nb5O9", "fit": 1}, "method": "One abrupt interface between two stoichiometric slabs in vacuum, at 0 K, with the film strained to the substrate. Indices are on the axes of each space group's standard setting. Each crystal was relaxed beforehand in r²SCAN+rVV10 in VASP. The learned potential PET-MAD ranked its faces and endings, and with D3 chose the arrangement, and but for magnetic metals and some other magnets set the film's thinning and inner displacements and each slab's far face, which DFT holds as they are. r²SCAN+rVV10 in our DFT code (PAW, 480 eV, dipole correction) relaxed up to 6 Å on each side of the interface, and the same atoms of each slab alone, for up to three pairs of endings. The values are those of the pair with the highest work of separation less the cost of its two cuts, which is the potential's less what the bare slabs gain in DFT. Band edges are those of the unstrained bulk crystals in HSE06, plus any spin–orbit shift from r²SCAN in VASP, lined up by the atoms' potentials in each slab's middle, and followed to the interface along any field there.", "check_against_measurements": {"summary": "The barriers were compared with published measurements on 249 pairs, whatever face was measured and with a pair's two barriers related by its measured gap, and were 0.45 eV off for electrons and 0.53 for holes (root mean square), with the largest misses on wide gaps. Their differences between two substrates under one metal beat predicting none, though for electrons only narrowly without the gaps of over 5 eV, but those between two metals on one substrate didn't: they were 0.44 eV off against 0.38, though 70% of those measured at 0.2 eV or more had the right sign. The works were compared with those of 62 pairs, mostly from liquid drops on ceramics or glass and then raised by 28% (the median by which the solid metals' calculated surface energies exceed their liquids' measured surface tensions), and were 0.76 J/m² too high on average, most of all on nitrides, SiC and diamond, and their differences were worse than predicting none (1.04 against 0.54 J/m²). The dipole is unchecked. Where two metals' barriers were calculated to differ by 0.65 eV or more, the measured difference was typically a third of that, so a ranking of metals is the calculation's, and may not hold in real contacts. The 25 electron barriers that were calculated at 0.6 eV or less, with 1.5 eV or more for holes, were 0.5 eV too low on average. About a fifth of the library was added after this comparison: most of its magnets, ordered alloys and semimetals, every crystal of over 24 atoms, and those with Pr, Nd or a noble gas. Eleven electron barriers with those metals, seven of them Cr's, were then 0.77 eV off, or 0.43 without Cr on BN, which was 2.2 eV too low. Three more were stopped unfinished.", "properties": {"electron barrier": {"bar": "missed, with an error in a change of substrate of 0.63 eV, against a bar of 0.40 and 1.31 for predicting no change", "least_change_taken_as_resolved": "0.65 eV"}, "hole barrier": {"bar": "missed, with an error in a change of substrate of 0.80 eV, against a bar of 0.40 and 1.71 for predicting no change", "least_change_taken_as_resolved": "0.8 eV"}}, "failed": {"a barrier's change between two metals on one substrate": "an error of 0.44 eV, against a bar of 0.40 and 0.38 for predicting no change", "work of separation": "an error in a change of 1.04 J/m², against a bar of 0.45 and 0.54 for predicting no change"}}, "known_limit": "Against measurements of liquid metals on crystals with a gap, this method's works of separation did worse than predicting no change. They are those of ideal, clean faces, and can be many times the measured ones, above all on diamond, SiC and nitrides. Our DFT code often warns that a k-mesh, which is shifted off Γ, lacks the crystal's symmetry. For 107 bulk crystals with that warning, the HSE06 gaps were within 0.1 eV of VASP's. Its effect on the slabs is untested.", "warnings": ["Nothing tests how far the two crystals would react in time, or whether this interface could be grown. Other faces, endings or oxygen contents can give very different values."], "substrate": {"formula": "Xe", "space_group": "Fm-3m", "lattice_lengths_A": [6.121, 6.121, 6.121], "face": "(100)", "cells_in_the_ending": 1, "outer_planes_before_relaxing": "Xe, Xe at 3.1 Å", "hse06_gap_eV": 6.97, "r2scan_rvv10_gap_without_spin_orbit_coupling_eV": 6.83, "spin_orbit_coupling_included": true, "bare_ionisation_energy_eV": 7.96, "bare_electron_affinity_eV": 0.99}, "film": {"formula": "Sr2Nb5O9", "space_group": "P4/mmm", "lattice_lengths_A": [4.14, 4.14, 12.001], "face": "(001)", "cells_in_the_ending": 1, "outer_planes_before_relaxing": "NbO₂, Nb₂O at 2.1 Å", "on_the_relaxed_bare_face": "each element's outermost atom lies at a depth of 0.0 Å for O, 0.1 Å for Nb and 5.7 Å for Sr", "note": "The lattice lengths are the unstrained crystal's, and the bare levels the strained film's.", "bare_work_function_eV": 3.38}, "fit": "1 cell of Sr₂Nb₅O₉(001) on 1 of Xe(100), with [010] along [011], in 18.7 Å² and 22 atoms; the film is strained by +4.5% and +4.5% in the plane and −2.4% along its normal", "values": {"electron_barrier_eV": 1.42, "hole_barrier_eV": 5.55, "work_of_separation_J_per_m2": 0.32, "shortest_distance_across_A": 3.14, "interface_dipole_eV": 0.97}, "standard_errors": {"work_of_separation_J_per_m2": 0.06, "electron_barrier_eV": 0.7, "hole_barrier_eV": 0.7, "interface_dipole_eV": 0.31, "shortest_distance_across_A": 0.22}, "definitions": {"electron_barrier_eV": "The substrate's conduction edge less the Fermi level.", "hole_barrier_eV": "The Fermi level less the substrate's valence edge.", "work_of_separation_J_per_m2": "The energy to part the interface into two relaxed slabs, with the film still strained.", "shortest_distance_across_A": "The shortest distance between an atom of the substrate and one of the film.", "interface_dipole_eV": "How far joining raises the film's levels against the substrate's, from where a common vacuum level puts them.", "standard_errors": "Rough allowances for tied endings, a field in a slab, charge in r²SCAN's bands or a semimetal's gap on the k-mesh. They aren't statistical, and leave out the method's own error."}, "search": ["the learned potential PET-MAD, with D3's dispersion, relaxed 32 placings of 2 pairs of endings, and has a work of separation of 0.29 J/m² for this one", "Sr₂Nb₅O₉ ends, before relaxing and in one cell of its face, in NbO₂, Nb₂O at 2.1 Å"], "other_endings": ["in the same DFT with Sr₂Nb₅O₉ ending in SrO, NbO₂ at 2.0 Å, which ranks 0.14 J/m² behind: electron barrier 0.02 eV, hole barrier 6.95 eV, dipole +0.36 eV and work of separation 0.19 J/m², with a bare work function of 1.37 eV for Sr₂Nb₅O₉ and Sr–Xe nearest across (its joined cell's furthest atom, of Sr, moved 0.71 Å; less sure, for charge in r²SCAN's own bands)", "another pair of endings ties with the first, in this ranking or in the potential's alone, so its values could have come first"], "bonding": "shortest distance across 3.14 Å (Nb–Xe, the film's atom first); contacts within 1.17 times their covalent radii and 0.7 Å of both atoms' shortest: Nb–Xe 5.3 per nm² at 3.14 Å", "structure": {"cell_A": [[4.328, 0.0, 0.0], [0.0, 4.328, 0.0], [0.0, 0.0, 43.2]], "symbols": "Xe Xe Xe Xe Xe Xe Sr O Nb O O O Sr O O Nb Nb Nb O Nb O O", "substrate_atoms": 6, "positions_from_the_learned_potential_A": [[2.14, 2.17, 7.47], [4.32, 4.32, 10.63], [2.16, 2.16, 13.75], [0.0, 0.0, 16.81], [2.17, 2.17, 19.94], [0.01, 0.02, 22.98], [2.53, 2.21, 35.35], [4.05, 0.01, 35.73], [0.19, 0.04, 33.87], [0.22, 2.19, 33.89], [2.18, 0.04, 33.84], [4.25, 0.02, 31.97], [2.17, 2.2, 31.65], [4.3, 2.19, 30.12], [2.12, 0.02, 30.12], [4.29, 0.03, 29.91], [4.3, 2.19, 27.97], [2.14, 0.02, 27.96], [2.13, 2.19, 28.08], [4.3, 0.03, 26.09], [4.3, 2.19, 25.95], [2.13, 0.02, 25.95]], "relaxed_positions_A": [[2.14, 2.17, 7.47], [4.32, 4.32, 10.63], [2.16, 2.16, 13.75], [0.0, 0.0, 16.81], [2.16, 2.17, 19.91], [-0.0, 0.02, 22.95], [2.54, 2.21, 35.36], [4.06, 0.01, 35.74], [0.2, 0.04, 33.88], [0.23, 2.19, 33.9], [2.19, 0.04, 33.85], [4.25, 0.01, 31.98], [2.17, 2.2, 31.66], [4.3, 2.19, 30.12], [2.13, 0.02, 30.12], [4.29, 0.02, 29.92], [4.3, 2.19, 27.97], [2.14, 0.02, 27.97], [2.13, 2.19, 28.04], [4.29, 0.02, 26.08], [4.3, 2.19, 25.96], [2.13, 0.02, 25.96]], "largest_force_eV_per_A": 0.058}, "run_times": ["structure search with the learned potential PET-MAD and D3 (22 atoms): 119 s on 16 vCPUs (AMD EPYC).", "r²SCAN+rVV10 potentials and edges of a bulk crystal in our DFT code (1 atoms): 4 s on 16 vCPUs (AMD EPYC).", "HSE06 band edges of a bulk crystal in our DFT code (1 atoms): 6 s on 16 vCPUs (AMD EPYC).", "r²SCAN+rVV10 relaxation of a slab in our DFT code, 5 runs (6 to 22 atoms): 17 to 110 s each on 16 vCPUs (Intel Xeon).", "r²SCAN+rVV10 single point of a slab in our DFT code, 5 runs (6 to 22 atoms): 15 to 84 s each on 16 vCPUs (Intel Xeon)."]}